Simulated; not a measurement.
{"material": "I4/mmm La₂BiO₂(101) on P4/nmm LaOF(101)", "family": "metals on semiconductors and insulators", "design": {"substrate": "LaOF", "film": "La2BiO2", "fit": 1}, "method": "One abrupt interface between two stoichiometric slabs in vacuum, at 0 K, with the film strained to the substrate. Indices are on the axes of each space group's standard setting. Each crystal was relaxed beforehand in r²SCAN+rVV10 in VASP. The learned potential PET-MAD ranked its faces and endings, and with D3 chose the arrangement, and but for magnetic metals and some other magnets set the film's thinning and inner displacements and each slab's far face, which DFT holds as they are. r²SCAN+rVV10 in our DFT code (PAW, 480 eV, dipole correction) relaxed up to 6 Å on each side of the interface, and the same atoms of each slab alone, for up to three pairs of endings. The values are those of the pair with the highest work of separation less the cost of its two cuts, which is the potential's less what the bare slabs gain in DFT. Band edges are those of the unstrained bulk crystals in HSE06, plus any spin–orbit shift from r²SCAN in VASP, lined up by the atoms' potentials in each slab's middle, and followed to the interface along any field there.", "check_against_measurements": {"summary": "The barriers were compared with published measurements on 249 pairs, whatever face was measured and with a pair's two barriers related by its measured gap, and were 0.45 eV off for electrons and 0.53 for holes (root mean square), with the largest misses on wide gaps. Their differences between two substrates under one metal beat predicting none, though for electrons only narrowly without the gaps of over 5 eV, but those between two metals on one substrate didn't: they were 0.44 eV off against 0.38, though 70% of those measured at 0.2 eV or more had the right sign. The works were compared with those of 62 pairs, mostly from liquid drops on ceramics or glass and then raised by 28% (the median by which the solid metals' calculated surface energies exceed their liquids' measured surface tensions), and were 0.76 J/m² too high on average, most of all on nitrides, SiC and diamond, and their differences were worse than predicting none (1.04 against 0.54 J/m²). The dipole is unchecked. Where two metals' barriers were calculated to differ by 0.65 eV or more, the measured difference was typically a third of that, so a ranking of metals is the calculation's, and may not hold in real contacts. The 25 electron barriers that were calculated at 0.6 eV or less, with 1.5 eV or more for holes, were 0.5 eV too low on average. About a fifth of the library was added after this comparison: most of its magnets, ordered alloys and semimetals, every crystal of over 24 atoms, and those with Pr, Nd or a noble gas. Eleven electron barriers with those metals, seven of them Cr's, were then 0.77 eV off, or 0.43 without Cr on BN, which was 2.2 eV too low. Three more were stopped unfinished.", "properties": {"electron barrier": {"bar": "missed, with an error in a change of substrate of 0.63 eV, against a bar of 0.40 and 1.31 for predicting no change", "least_change_taken_as_resolved": "0.65 eV"}, "hole barrier": {"bar": "missed, with an error in a change of substrate of 0.80 eV, against a bar of 0.40 and 1.71 for predicting no change", "least_change_taken_as_resolved": "0.8 eV"}}, "failed": {"a barrier's change between two metals on one substrate": "an error of 0.44 eV, against a bar of 0.40 and 0.38 for predicting no change", "work of separation": "an error in a change of 1.04 J/m², against a bar of 0.45 and 0.54 for predicting no change"}}, "known_limit": "Against measurements of liquid metals on crystals with a gap, this method's works of separation did worse than predicting no change. They are those of ideal, clean faces, and can be many times the measured ones, above all on diamond, SiC and nitrides.", "warnings": ["Nothing tests how far the two crystals would react in time, or whether this interface could be grown. Other faces, endings or oxygen contents can give very different values."], "substrate": {"formula": "LaOF", "space_group": "P4/nmm", "lattice_lengths_A": [4.059, 4.059, 5.797], "face": "(101)", "cells_in_the_ending": 1, "outer_planes_before_relaxing": "OF, La₂ at 0.8 Å, OF at 1.7 Å", "on_the_relaxed_bare_face": "each element's outermost atom lies at a depth of 0.0 Å for O, 0.0 Å for F and 0.7 Å for La", "hse06_gap_eV": 6.39, "r2scan_rvv10_gap_without_spin_orbit_coupling_eV": 5.02, "spin_orbit_coupling_included": true, "bare_ionisation_energy_eV": 6.68, "bare_electron_affinity_eV": 0.29}, "film": {"formula": "La2BiO2", "space_group": "I4/mmm", "lattice_lengths_A": [4.058, 4.058, 14.129], "face": "(101)", "cells_in_the_ending": 1, "outer_planes_before_relaxing": "O, La at 0.3 Å, La at 1.6 Å, O at 2.0 Å", "on_the_relaxed_bare_face": "each element's outermost atom lies at a depth of 0.0 Å for O, 0.4 Å for La and 2.7 Å for Bi", "note": "The lattice lengths are the unstrained crystal's, and the bare levels the strained film's.", "bare_work_function_eV": 1.85}, "fit": "2 cells of La₂BiO₂(101) on 2 of LaOF(101), with [010] along [010], in 57.4 Å² and 102 atoms; the film is strained by +0.0% and −3.7% in the plane and +2.1% along its normal", "values": {"electron_barrier_eV": 1.83, "hole_barrier_eV": 4.56, "work_of_separation_J_per_m2": 0.92, "shortest_distance_across_A": 2.4, "interface_dipole_eV": -0.27}, "standard_errors": {}, "definitions": {"electron_barrier_eV": "The substrate's conduction edge less the Fermi level.", "hole_barrier_eV": "The Fermi level less the substrate's valence edge.", "work_of_separation_J_per_m2": "The energy to part the interface into two relaxed slabs, with the film still strained.", "shortest_distance_across_A": "The shortest distance between an atom of the substrate and one of the film.", "interface_dipole_eV": "How far joining raises the film's levels against the substrate's, from where a common vacuum level puts them."}, "search": ["the learned potential PET-MAD, with D3's dispersion, relaxed 32 placings of 2 pairs of endings, and has a work of separation of 1.02 J/m² for this one", "LaOF ends, before relaxing and in one cell of its face, in OF, La₂ at 0.8 Å, OF at 1.7 Å", "La₂BiO₂ ends, before relaxing and in one cell of its face, in O, La at 0.3 Å, La at 1.6 Å, O at 2.0 Å"], "other_endings": ["in the same DFT with La₂BiO₂ ending in Bi, O at 1.0 Å, La at 1.3 Å, La at 2.6 Å, which ranks 0.19 J/m² behind: electron barrier 2.87 eV, hole barrier 3.52 eV, dipole +0.19 eV and work of separation 0.73 J/m², with a bare work function of 3.36 eV for La₂BiO₂ and La–O nearest across (its joined cell's furthest atom, of Bi, moved 0.95 Å)"], "bonding": "shortest distance across 2.40 Å (La–O, the film's atom first); contacts within 1.17 times their covalent radii and 0.7 Å of both atoms' shortest: La–O 3.5 per nm² at 2.40 Å, O–La 3.5 per nm² at 2.42 Å", "structure": {"cell_A": [[4.059, 0.0, 0.0], [0.0, 14.153, 0.0], [0.0, 0.0, 43.2]], "symbols": "O F La La O F O F La La O F O F La La O F O F La La O F O F La La O F O F La La O F O F La La O F O F La La O F O F La La O F O F La La O F O F La La O F O F La La O F Bi O La La O Bi O La La O Bi O La La O Bi O La La O Bi O La La O Bi O La La O", "substrate_atoms": 72, "positions_from_the_learned_potential_A": [[2.03, 1.32, 6.56], [0.0, 4.91, 6.57], [0.0, 0.35, 7.24], [2.03, 3.52, 7.45], [0.0, 2.5, 8.2], [2.03, 6.05, 8.23], [2.03, 3.67, 9.82], [0.0, 0.15, 9.8], [4.06, 2.65, 10.55], [2.03, 5.86, 10.77], [0.0, 4.84, 11.5], [2.03, 1.3, 11.5], [2.03, 6.01, 13.16], [0.0, 2.47, 13.16], [0.0, 4.98, 13.88], [2.03, 1.12, 14.1], [0.0, 0.09, 14.82], [2.03, 3.63, 14.82], [2.03, 1.26, 16.49], [0.0, 4.8, 16.49], [0.0, 0.23, 17.21], [2.03, 3.45, 17.43], [0.0, 2.42, 18.15], [2.03, 5.96, 18.15], [2.03, 3.58, 19.81], [0.0, 0.05, 19.81], [4.05, 2.54, 20.5], [2.07, 5.78, 20.73], [0.06, 4.74, 21.49], [1.98, 1.23, 21.52], [2.16, 5.95, 23.13], [3.93, 2.34, 23.18], [0.1, 4.85, 23.79], [1.79, 1.03, 24.12], [3.79, 14.08, 24.86], [2.04, 3.58, 24.82], [2.03, 8.4, 6.56], [0.0, 11.99, 6.57], [0.0, 7.43, 7.24], [2.03, 10.6, 7.45], [0.0, 9.58, 8.2], [2.03, 13.13, 8.23], [2.03, 10.74, 9.82], [0.0, 7.22, 9.8], [4.06, 9.73, 10.55], [2.03, 12.94, 10.77], [0.0, 11.92, 11.5], [2.03, 8.38, 11.5], [2.03, 13.08, 13.16], [0.0, 9.54, 13.16], [0.0, 12.06, 13.88], [2.03, 8.2, 14.1], [0.0, 7.17, 14.82], [2.03, 10.71, 14.82], [2.03, 8.33, 16.49], [0.0, 11.87, 16.49], [0.0, 7.31, 17.21], [2.03, 10.53, 17.43], [0.0, 9.5, 18.15], [2.03, 13.04, 18.15], [2.03, 10.66, 19.81], [0.0, 7.12, 19.81], [0.0, 9.62, 20.5], [1.98, 12.85, 20.73], [4.0, 11.82, 21.49], [2.08, 8.3, 21.52], [1.89, 13.03, 23.13], [0.12, 9.42, 23.17], [3.96, 11.93, 23.79], [2.26, 8.11, 24.12], [0.26, 7.0, 24.86], [2.01, 10.66, 24.81], [3.03, 7.52, 36.64], [1.01, 10.88, 36.59], [1.01, 4.8, 36.46], [1.01, 9.44, 34.79], [3.04, 10.64, 34.5], [3.04, 6.76, 33.7], [1.01, 10.1, 32.48], [3.04, 11.24, 32.23], [0.88, 8.36, 30.94], [2.91, 9.5, 30.54], [2.92, 5.66, 29.53], [0.74, 9.01, 28.61], [2.75, 10.09, 28.31], [0.54, 7.23, 27.17], [2.57, 8.33, 26.6], [1.0, 0.44, 36.64], [3.04, 3.81, 36.59], [3.04, 11.88, 36.46], [3.04, 2.36, 34.79], [1.01, 3.56, 34.5], [1.01, 13.84, 33.7], [3.04, 3.02, 32.48], [1.01, 4.16, 32.23], [3.17, 1.29, 30.93], [1.14, 2.43, 30.54], [1.12, 12.74, 29.54], [3.31, 1.93, 28.6], [1.3, 3.01, 28.3], [3.51, 0.15, 27.17], [1.48, 1.24, 26.6]], "relaxed_positions_A": [[2.03, 1.32, 6.56], [0.0, 4.91, 6.57], [0.0, 0.35, 7.24], [2.03, 3.52, 7.45], [0.0, 2.5, 8.2], [2.03, 6.05, 8.23], [2.03, 3.67, 9.82], [0.0, 0.15, 9.8], [4.06, 2.65, 10.55], [2.03, 5.86, 10.77], [0.0, 4.84, 11.5], [2.03, 1.3, 11.5], [2.03, 6.01, 13.16], [0.0, 2.47, 13.16], [0.0, 4.98, 13.88], [2.03, 1.12, 14.1], [0.0, 0.09, 14.82], [2.03, 3.63, 14.82], [2.03, 1.26, 16.49], [0.0, 4.8, 16.49], [0.0, 0.23, 17.21], [2.03, 3.45, 17.43], [0.0, 2.42, 18.15], [2.03, 5.96, 18.15], [2.03, 3.58, 19.81], [0.0, 0.05, 19.81], [4.05, 2.55, 20.53], [2.08, 5.79, 20.76], [0.06, 4.74, 21.48], [1.98, 1.22, 21.49], [2.17, 5.95, 23.11], [3.94, 2.33, 23.16], [0.1, 4.86, 23.8], [1.76, 1.04, 24.19], [3.77, 14.05, 24.87], [2.04, 3.58, 24.76], [2.03, 8.4, 6.56], [0.0, 11.99, 6.57], [0.0, 7.43, 7.24], [2.03, 10.6, 7.45], [0.0, 9.58, 8.2], [2.03, 13.13, 8.23], [2.03, 10.74, 9.82], [0.0, 7.22, 9.8], [4.06, 9.73, 10.55], [2.03, 12.94, 10.77], [0.0, 11.92, 11.5], [2.03, 8.38, 11.5], [2.03, 13.08, 13.16], [0.0, 9.54, 13.16], [0.0, 12.06, 13.88], [2.03, 8.2, 14.1], [0.0, 7.17, 14.82], [2.03, 10.71, 14.82], [2.03, 8.33, 16.49], [0.0, 11.87, 16.49], [0.0, 7.31, 17.21], [2.03, 10.53, 17.43], [0.0, 9.5, 18.15], [2.03, 13.04, 18.15], [2.03, 10.66, 19.81], [0.0, 7.12, 19.81], [0.01, 9.62, 20.53], [1.98, 12.87, 20.76], [4.0, 11.82, 21.48], [2.08, 8.3, 21.49], [1.88, 13.03, 23.11], [0.11, 9.41, 23.16], [3.96, 11.93, 23.8], [2.29, 8.11, 24.19], [0.29, 6.97, 24.87], [2.01, 10.66, 24.75], [3.03, 7.5, 36.64], [1.01, 10.87, 36.59], [1.01, 4.79, 36.46], [1.01, 9.42, 34.79], [3.04, 10.62, 34.5], [3.04, 6.75, 33.7], [1.01, 10.09, 32.48], [3.04, 11.22, 32.23], [0.9, 8.31, 30.97], [2.93, 9.46, 30.56], [2.93, 5.64, 29.52], [0.78, 9.0, 28.62], [2.81, 10.1, 28.37], [0.61, 7.2, 27.24], [2.62, 8.33, 26.58], [1.0, 0.43, 36.64], [3.04, 3.79, 36.59], [3.04, 11.87, 36.46], [3.04, 2.35, 34.79], [1.01, 3.55, 34.5], [1.01, 13.83, 33.7], [3.04, 3.01, 32.48], [1.01, 4.15, 32.23], [3.15, 1.23, 30.96], [1.12, 2.38, 30.56], [1.12, 12.72, 29.52], [3.27, 1.92, 28.62], [1.25, 3.03, 28.37], [3.45, 0.13, 27.24], [1.44, 1.25, 26.58]], "largest_force_eV_per_A": 0.042}, "run_times": ["structure search with the learned potential PET-MAD and D3 (102 atoms): 200 s on 16 vCPUs (AMD EPYC).", "r²SCAN+rVV10 potentials and edges of a bulk crystal in our DFT code (6 atoms): 4 s on 16 vCPUs (AMD EPYC).", "HSE06 band edges of a bulk crystal in our DFT code (6 atoms): 8 s on 16 vCPUs (AMD EPYC).", "r²SCAN+rVV10 relaxation of a slab in our DFT code, 5 runs (30 to 102 atoms): 54 to 737 s each on 16 vCPUs (AMD EPYC, Intel Xeon).", "r²SCAN+rVV10 single point of a slab in our DFT code, 5 runs (30 to 102 atoms): 26 to 195 s each on 16 vCPUs (AMD EPYC, Intel Xeon)."]}